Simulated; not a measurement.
{"formula": "Ba3As2O6", "space_group": "P-1", "property": "band gap", "method": {"name": "HSE06, without phonons or spin–orbit coupling, but for the values that name the coupling", "program": "dft", "known_error": "In our tests on crystals other than halides to which it gave 4 to 6 eV, HSE06 missed 14 measured band gaps by 0.4 eV on average, nearly always too narrow, and 28 edges of absorption by as much, either way."}, "notes": ["HSE06's band edges were sought on its k-mesh, at points where the ground state's bands lie at or near their edges, and where its own levels pointed to a narrower gap. So a place that symmetry doesn't fix is usually taken from those bands, and is only rough.", "Coordinates of k are in the reciprocal axes of the conventional cell."], "values": {"band_gap_eV": 4.58, "gap_type": "indirect", "valence_top_at": "zone-boundary point k = (0.5, −0.5, 0.5)", "conduction_bottom_at": "near k = (0.29, 0.31, −0.04)", "least_direct_gap_eV": 4.63, "least_direct_gap_at": "near k = (0.3, 0.32, −0.14)", "band_gap_with_spin_orbit_eV": 4.58}, "structure": {"cell": {"a": 5.894, "b": 9.458, "c": 12.13, "alpha": 104.24, "beta": 90.29, "gamma": 107.35}, "sites": [["Ba", "1a", 0, 0, 0], ["Ba", "2i", 0.1362, 0.2803, 0.7954], ["Ba", "2i", 0.2296, 0.3894, 0.2065], ["Ba", "2i", 0.3932, 0.7867, 0.4595], ["Ba", "2i", 0.4888, 0.9705, 0.8018], ["As", "2i", 0.0387, 0.0838, 0.3677], ["As", "2i", 0.2394, 0.5003, 0.5978], ["As", "2i", 0.3231, 0.6663, 0.9966], ["O", "2i", 0.0148, 0.5651, 0.3288], ["O", "2i", 0.0338, 0.0842, 0.2195], ["O", "2i", 0.0851, 0.7451, 1.0012], ["O", "2i", 0.2111, 0.9576, 0.3575], ["O", "2i", 0.2559, 0.0374, 0.6384], ["O", "2i", 0.373, 0.6777, 0.1415], ["O", "2i", 0.3673, 0.6942, 0.6757], ["O", "2i", 0.4212, 0.414, 0.6571], ["O", "2i", 0.4363, 0.1752, 0.0189]], "relaxed_in": "r²SCAN", "starting_structure": "a guess, made by putting other elements into another crystal's structure, and relaxing or resizing it with learned potentials"}, "ground_state": {"method": "r²SCAN", "program": "dft", "energy_above_hull_meV_per_atom": 0, "band_gap_eV": 3.82, "magnetic_order": "none"}, "notes_on_the_results": {"notes": ["Spin–orbit coupling doesn't change the gap in r²SCAN on this structure, and so is taken not to change HSE06's."]}, "run_times": {"this_property": ["HSE06 single point with band energies (33 atoms, 12 k-points, bands at 6 k-points): 45 s on 32 vCPUs (AMD EPYC).", "r²SCAN+SOC single point with band energies (33 atoms, 16 k-points, with a search for the band edges over many further k-points): 52 s on 16 vCPUs (AMD EPYC).", "Together these used 38 vCPU-minutes.", "Of these, the runs added for a study of the band edges with spin–orbit coupling (methods run: r²SCAN+SOC) used 14 vCPU-minutes.", "A calculation may also rest on runs that weren't added for it."]}}